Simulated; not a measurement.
{"reaction": "In(CH3)3 + GeH4 → InH(CH3)2 + GeH3CH3", "what": "Exchange of ligands in the gas: CH3 on In changes places with H on the Ge of GeH4.", "about": "One reaction of two uncharged molecules in the gas. The first is a precursor for atomic layer or chemical vapour deposition, a fragment of one or the product of its earlier exchanges, and the other a co-reactant, etchant, by-product or radical that it may meet. Such reactions run where doses overlap, and are only analogues of those on a surface. The reaction was listed by rule, so the same pair may react faster in another way, and its molecules may never have been made. Each is taken as a monomer, though some, such as BH3 and many of Al's, dimerise. Formulas show which atoms are joined, and no multiple bonds.", "method": {"program": "PySCF 2.15.1, in Gaussian basis sets with density fitting. Elements beyond Kr have scalar-relativistic core potentials, and lighter ones no relativity.", "search": "The learned potential OrbMol-v2 searched each molecule's shapes, conformers and spins. It sought the path from random guesses with the bonds half made, and by drawing the free molecules together, and followed each saddle down on both sides. Isomers of one complex are taken to interconvert freely.", "structures": "The lowest few forms of each molecule and the lowest path's saddles were relaxed in ωB97X-D3(BJ), in def2-TZVP with def2-SVP on C and H. So were that path's intermediates, and the reactants' complex and the deepest one where the potential binds them by over 34 kJ/mol, in one whole spin. That functional also gave the harmonic vibrations (by finite differences), the dipoles, the Mayer bond orders and the Hirshfeld charges, whose free atoms are spherical, spin-restricted Hartree–Fock ones.", "energies": "Single points on those structures in def2-TZVPD, with no counterpoise correction. ωB97M-V is the main method, and each molecule has the spin that is lowest in it. Open shells are unrestricted, and so is a singlet saddle, pair's complex or molecule with a partly filled d shell, where ωB97X-D3(BJ) finds that lower. Those states were tested for stability only in that functional, from which the others start. The d⁰ molecules of Cr, Ru and Os were tested too, unless a doubt says otherwise, but are taken as open shells only where all four functionals prefer that by 8 kJ/mol or more, since exact exchange favours it. Other singlet molecules are restricted and untested. r²SCAN has no exact exchange, and usually puts barriers too low. Spin–orbit coupling is left out, but for the levels of free O, OH and halogen atoms, which are from separate first-order PBE0 runs in our DFT code.", "CCSD(T)": "On restricted Hartree–Fock orbitals with a frozen core, in def2-TZVPP, plus MP2's change on going to def2-QZVPP. It isn't extrapolated to a complete basis. Transition metals' outer s and p shells, and the d shells of Ga to Br and In to I, are correlated in these valence bases with no counterpoise correction, which overbinds their saddles and complexes (by up to 26 kJ/mol, or 39%, in a few tests in MP2).", "thermal_terms": "Ideal gases at 1 bar, of rigid rotors with unscaled harmonic vibrations, each in one conformer. The entropy of modes under about 100 cm⁻¹ is damped by Grimme's formula. All the methods share these terms.", "rates": "Transition-state theory from the free reactants over each saddle, with Eckart's tunnelling. That is in series with their meeting, as hard spheres 5 Å across, and with the products' parting, by detailed balance with such a meeting (or for a single product, with its falling apart at kT/h). They're forward rates, in the limit of high pressure, with any complex in a steady state. An error of 10 kJ/mol changes one eightfold at 300 °C. The shared entropies' error can be tenfold too, and isn't in the spread."}, "known_errors": ["Against measurements on small molecules, ωB97M-V missed three of our five marks. Its reaction enthalpies are off by 7 kJ/mol on average (8%) in 27 cases with no transition metal, which passed, and by 20 (24%) in 14 with one, which missed. Its 16 rates of abstraction are off threefold on average, which passed. Its 12 other rates are off twentyfold, and their changes between like cases by 106%, which missed. The worst are its only two of transition metals: Ti(NMe2)4 with NH3 is ten million times too slow, for no known reason, and Fe(CO)4 with H2, which changes spin, 20,000 times too fast. Its 20 activation energies are off by 7 kJ/mol (42%), which missed. In that order CCSD(T), which lacks that Ti case, is off by 6%, 16%, elevenfold, eightfold and 21%. Four more cases have no calculated rate. Nearly all the rates are of silanes and germanes, and none is of Mo, W, Ru, Rh or Ir, nor of an exchange between centres, a silylation, an addition to an oxo or a transfer of O.", "In 47 random cases with a rate, most of them small, a separate search from other random starts gave one over ten times higher in 1 (2%), by 300,000 times, and over ten times lower in 2.", "DFT refines only the potential's lowest saddle for a stage, unless that fails. "], "molecules": {"In(CH3)3": {"spin": "singlet", "reacting_bonds": ["In–C 2.15 Å, order 1.03"], "charges_e": ["In +0.60"], "dipole_D": 0.01, "symmetry_number": 6}, "GeH4": {"spin": "singlet", "reacting_bonds": ["Ge–H 1.53 Å, order 0.96"], "charges_e": ["Ge +0.24"], "dipole_D": 0.0, "symmetry_number": 12}, "InH(CH3)2": {"spin": "singlet", "reacting_bonds": ["In–H 1.74 Å, order 0.93"], "charges_e": ["In +0.55"], "dipole_D": 0.66, "symmetry_number": 2}, "GeH3CH3": {"spin": "singlet", "reacting_bonds": ["Ge–C 1.95 Å, order 1.06"], "charges_e": ["Ge +0.28"], "dipole_D": 0.73, "symmetry_number": 3}}, "reaction_enthalpy_at_298_K_kJ_mol": {"ωB97M-V": -8.4, "PW6B95-D3(BJ)": -7.5, "PBE0-D3(BJ)": -8.9, "r²SCAN-D4": -8.0, "CCSD(T)": -4.8, "range": "4.1 kJ/mol, of values near zero", "signs": "agree"}, "of_which_zero_point_kJ_mol": 1.8, "reaction_entropy_at_298_K_J_mol_K": 2.2, "ωB97M-V_reaction_free_energy_at_1_bar_kJ_mol": {"100 °C": -9.7, "200 °C": -10.7, "300 °C": -11.8, "400 °C": -13.0}, "paths": [{"whole_spin": "singlet", "tries": 128, "path": "The lowest found. A lower one may exist.", "stages": [{"saddle_between": "the reactants' complex and the products' complex, by descents in DFT", "imaginary_mode_cm-1": "445i", "enthalpy_over_the_free_reactants_at_298_K_kJ_mol": {"ωB97M-V": 142.9, "PW6B95-D3(BJ)": 137.2, "PBE0-D3(BJ)": 131.3, "r²SCAN-D4": 129.2, "CCSD(T)": 135.7, "range": "13.7 kJ/mol, 10% of their mean size", "signs": "agree"}, "of_which_zero_point_kJ_mol": 8.2, "entropy_at_298_K_J_mol_K": -158.3, "parting": ["In–C 2.37 Å, order 0.49", "Ge–H 1.82 Å, order 0.41"], "forming": ["In–H 1.84 Å, order 0.47", "Ge–C 2.36 Å, order 0.53"], "other_bonds_between_the_two": ["In–Ge 2.88 Å, order 0.29"], "charge_on_the_first_reactants_atoms_e": 0.04, "structure_Å": "In 0.00 0.00 0.00; C -1.84 -1.42 0.46; H -1.02 -1.89 1.04; H -2.59 -1.12 1.21; H -2.25 -2.23 -0.15; C 0.21 1.08 1.83; H 0.51 0.40 2.64; H -0.74 1.55 2.11; H 0.97 1.87 1.75; C 1.26 -1.20 -1.25; H 1.65 -2.06 -0.68; H 0.68 -1.58 -2.10; H 2.11 -0.62 -1.63; Ge -2.61 0.03 -1.23; H -3.16 1.46 -1.53; H -3.91 -0.65 -0.69; H -2.16 -0.68 -2.51; H -1.08 1.00 -1.11"}]}], "rates": {"°C": [100, 200, 300, 400], "log10_rate_constant_cm3_per_molecule_and_s": {"ωB97M-V": [-34.6, -30.2, -27.3, -25.2], "PW6B95-D3(BJ)": [-33.8, -29.6, -26.8, -24.8], "PBE0-D3(BJ)": [-33.0, -28.9, -26.3, -24.3], "r²SCAN-D4": [-32.7, -28.7, -26.1, -24.2], "CCSD(T)": [-33.6, -29.4, -26.7, -24.7], "range": [1.9, 1.5, 1.2, 1.0]}, "ωB97M-V_log10_chance_per_collision": [-25.1, -20.8, -17.9, -15.8], "ωB97M-V_limited_at_300_°C_by": "a saddle", "ωB97M-V_tunnelling_factor_at_the_highest_saddle": [1.1, 1.1, 1.1, 1.0]}, "run_times": ["search over shapes, conformers and spins, with the learned potential OrbMol-v2, 4 runs (5 to 13 atoms): 10 to 19 s each on 4 vCPUs (AMD EPYC, Intel Xeon).", "ωB97X-D3(BJ) relaxations and vibrations, and single points in four functionals, in PySCF, 4 runs (5 to 13 atoms): 24 to 356 s each on 4 vCPUs (AMD EPYC, Intel Xeon).", "search for a reaction's path, with the learned potential OrbMol-v2, 2 runs (18 atoms): 411 to 416 s each on 16 vCPUs (AMD EPYC).", "ωB97X-D3(BJ) saddle search and vibrations, and single points in four functionals, in PySCF (18 atoms): 2,052 s on 8 vCPUs (AMD EPYC).", "CCSD(T) in a triple-zeta basis, and MP2 in that and a quadruple-zeta one, in PySCF (18 atoms): 2,729 s on 32 vCPUs (AMD EPYC).", "CCSD(T) in a triple-zeta basis, and MP2 in that and a quadruple-zeta one, in PySCF, 2 runs (10 to 13 atoms): 217 to 517 s each on 8 vCPUs (AMD EPYC).", "CCSD(T) in a triple-zeta basis, and MP2 in that and a quadruple-zeta one, in PySCF, 2 runs (5 to 8 atoms): 44 to 70 s each on 4 vCPUs (AMD EPYC, Intel Xeon)."]}